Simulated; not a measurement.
{"property": "nucleation of a metal on a surface: a small cluster, flat against heaped", "metal": "Fe", "atoms": 3, "substrate": "monolayer MoTe₂", "series": ["Fe clusters on monolayer MoTe₂, by the number of atoms", "Clusters of 3 atoms on monolayer MoTe₂, by the metal", "Clusters of 3 Fe atoms, by the substrate"], "slab": "It's one free-standing layer. Its cell has 48 atoms.", "method": "Plane-wave PAW DFT in our DFT code, with a dipole correction, a 2×2 k-mesh and 0.03 eV of Gaussian smearing, from which the energies are extrapolated to none. r²SCAN+rVV10 (cutoff 510 eV) chose the structures. PBEsol (420 eV) and rev-vdW-DF2 (420 eV) relaxed those again wherever they give a value, with no wider search. Each of these has its own lattice constant. In our DFT code each final energy had a search for lower electronic states with collinear spins, which doesn't try every magnetic order. There is no spin–orbit, zero-point or thermal term, and no vibrations were calculated. The free atom is in each method's lowest state, which needn't be the real atom's.", "search": "The learned potentials PET-MAD-S v1.6.0 and PET-OMat-S v1.0.0 (with D3) and a third one relaxed 434 random, grown and altered starts, some of them as deep as the lone adatom, and any that split or came within 4.3 Å of its periodic image was dropped. r²SCAN+rVV10 at 450 eV on a 1×1 k-mesh shifted off Γ began to relax 20 of their low structures, and went on with 8, of which 3 had the full settings. A potential also chose some of the relaxations' steps, but every structure here ends on DFT's own forces (at most 0.06 eV/Å, or 0.08 in the other relaxed methods).", "definitions": "A cluster is heaped if an atom sits on top of others, or stands over 1.2 Å above one and clearly further from the slab, so an upright one counts. Any other is called flat, and can be tilted, puckered or even three-dimensional. Either may be a saddle. One under which a bond of the slab has parted counts apart, as reacted. Reactions, alloying and defects weren't searched for. But for their difference, the energies are of the lower of flat and heaped, and a positive binding is a gain.", "known_errors": "This method missed our own marks against measurements. In r²SCAN+rVV10, dimers' binding on metals had a median error of 47% (0.09 eV; always guessing the measured median gives 34%), too strong in 6 of 14, with the right sign in 10 of 11 changes over 0.1 eV. Lone atoms' binding, nearly all on metals, had a median error of 26% (0.53 eV; always guessing the measured median gives 15%), too strong in 21 of 26, with the right sign in 48 of 62 changes over 0.1 eV. Whether the flat cluster of six is the lower gave the observed wetting in 50 of 59 pairs, and wrongly said 'wets' in 9 and 'does not wet' in 0, while guessing that metals alone are wetted gets 50. No nitride, silica or passivated face was among these. A search of twice the effort from another seed, on 25 random pairs of this sort, ended over 0.1 eV lower for 8 of 129 structures and as much higher for 1 (by at most 1.2 eV, or 11% of that one's binding against free atoms). It found 6 forms that the first hadn't, and missed 3. With a denser mesh (and a metal one layer thicker) or a wider sheet, the binding per atom of 12 clusters of four against free atoms moved by at most 0.09 eV (2%). Heaped less flat moved by at most 0.11 eV (10% of its mean size), but for one case whose new search missed the lowest heap, by 2.0 eV.", "doubts": ["Some of these results are doubtful; see the notes after them."], "note": "Its flat form's atoms differ in height by 1.3 Å, so that form isn't a level layer. Its heaped form reaches 3.8 Å deeper than the flat one, into the surface or a hollow of it, and so isn't a mound on top.", "energies_eV": {"heaped less flat, for the whole cluster (positive if flat is lower)": {"r²SCAN+rVV10": -1.11, "PBEsol": -1.52, "rev-vdW-DF2": -1.25}, "binding per atom, against lone adatoms": {"r²SCAN+rVV10": -0.86, "PBEsol": -0.79, "rev-vdW-DF2": -0.76}, "binding of the last atom, against a lone adatom": {"r²SCAN+rVV10": -0.5, "PBEsol": -0.22, "rev-vdW-DF2": -0.26}, "energy per atom over the bulk metal": {"r²SCAN+rVV10": 2.29, "PBEsol": 2.13, "rev-vdW-DF2": 2.08}, "binding per atom, against free atoms": {"r²SCAN+rVV10": 2.6, "PBEsol": 3.53, "rev-vdW-DF2": 2.95}}, "agreement_on_the_sign": {"heaped less flat, for the whole cluster (positive if flat is lower)": "all 3 methods agree", "binding per atom, against lone adatoms": "all 3 methods agree"}, "reacted_over_the_lowest_intact_in_r²SCAN+rVV10_eV": -3.56, "structures_in_r²SCAN+rVV10": {"surface_cell_ang": [[14.16, 0.0], [7.08, 12.26]], "flat": {"shape": "planar", "raised_atoms": 0, "distances_between_neighbours_ang": [2.25, 2.28, 2.29], "each_atom's_nearest_in_the_slab_ang": ["Te 2.71, Te 2.92", "Te 2.50, Te 2.53, Te 2.57", "Te 2.60"], "heights_over_the_clean_slab's_highest_atom_but_H_ang": [2.16, 1.3, 2.56], "largest_move_of_a_slab_atom_but_H_ang": 0.19, "bader_charge_e": 0.59, "atoms'_Hirshfeld_moments_muB": [3.1, 2.4, 3.2], "moment_of_the_cell_muB": 8.0, "highest_filled_and_lowest_empty_level_on_the_mesh_from_the_vacuum_eV": [-3.97, -3.63], "binding_within_the_cluster_lifted_off_and_frozen_eV": 4.3, "binding_of_that_frozen_cluster_to_the_slab_eV": 2.38, "distance_to_its_periodic_image_ang": 12.1, "atoms_from_its_middle_ang": ["Fe -0.88 0.98 0.15", "Fe -0.29 -1.06 -0.71", "Fe 1.18 0.08 0.55"], "nearest_slab_atoms_ang": ["Te -2.20 -0.05 -1.98", "Te 1.66 -0.10 -2.00", "Te -0.28 -3.31 -1.96", "Te -0.31 2.89 -1.98", "Mo -0.32 -1.15 -3.69"]}, "heaped": {"shape": "planar", "raised_atoms": 1, "distances_between_neighbours_ang": [2.12, 2.31], "each_atom's_nearest_in_the_slab_ang": ["Mo 2.35, Te 2.43, Te 2.43, Te 2.50, Mo 2.52, Mo 2.52", "Te 2.40, Te 2.45, Te 2.45, Mo 2.69", "Te 2.46, Te 2.55, Te 2.55, Mo 2.59"], "heights_over_the_clean_slab's_highest_atom_but_H_ang": [-2.46, -0.34, 0.82], "largest_move_of_a_slab_atom_but_H_ang": 0.55, "bader_charge_e": 0.43, "atoms'_Hirshfeld_moments_muB": [1.9, 2.4, 2.8], "moment_of_the_cell_muB": 6.0, "highest_filled_and_lowest_empty_level_on_the_mesh_from_the_vacuum_eV": [-4.2, -3.8], "binding_within_the_cluster_lifted_off_and_frozen_eV": 3.26, "binding_of_that_frozen_cluster_to_the_slab_eV": 4.53, "distance_to_its_periodic_image_ang": 12.5, "atoms_from_its_middle_ang": ["Fe 0.00 0.63 -1.80", "Fe 0.00 0.68 0.32", "Fe 0.00 -1.31 1.48"], "nearest_slab_atoms_ang": ["Mo -0.02 -1.61 -1.09", "Te 0.00 3.05 0.73", "Te 1.93 -0.30 -2.93", "Te -1.94 -0.31 -2.94", "Te 2.21 -0.16 0.96", "Te -2.21 -0.16 0.94", "Te 0.00 -3.67 0.79", "Te 0.00 2.88 -2.88", "Mo -2.05 1.92 -1.10", "Mo 2.05 1.92 -1.10"]}, "reacted": {"shape": "planar", "distances_between_neighbours_ang": [2.6, 2.6, 2.6], "each_atom's_nearest_in_the_slab_ang": ["Mo 2.43, Mo 2.43, Te 2.59, Te 2.62, Te 2.62", "Mo 2.43, Mo 2.43, Te 2.59, Te 2.62, Te 2.62", "Mo 2.43, Mo 2.43, Te 2.59, Te 2.62, Te 2.62"], "heights_over_the_clean_slab's_highest_atom_but_H_ang": [-0.67, -0.67, -0.68], "slab_bonds_parted": {"Mo–Te": 3}, "largest_move_of_a_slab_atom_but_H_ang": 1.44, "bader_charge_e": 0.59, "atoms'_Hirshfeld_moments_muB": [2.3, 2.3, 2.3], "moment_of_the_cell_muB": 6.0, "highest_filled_and_lowest_empty_level_on_the_mesh_from_the_vacuum_eV": [-4.86, -4.15], "distance_to_its_periodic_image_ang": 11.6, "atoms_from_its_middle_ang": ["Fe 0.00 -1.50 0.00", "Fe -1.30 0.75 0.00", "Fe 1.30 0.75 -0.01"], "nearest_slab_atoms_ang": ["Mo -2.12 -1.22 -1.15", "Mo -0.01 2.45 -1.16", "Mo 2.12 -1.23 -1.16", "Te 0.00 0.00 2.11", "Te -3.68 -0.03 0.76", "Te -1.87 -3.17 0.76", "Te 1.81 3.20 0.75", "Te 3.68 -0.04 0.76", "Te 1.88 -3.17 0.76", "Te -1.81 3.21 0.76", "Mo -3.55 2.06 -1.07", "Mo 0.01 -4.10 -1.07", "Mo 3.56 2.06 -1.07", "Te 0.00 0.00 -2.45"]}}, "lone_adatom": {"binding_against_the_free_atom_eV": {"r²SCAN+rVV10": 3.46, "PBEsol": 4.31, "rev-vdW-DF2": 3.71}, "in_r²SCAN+rVV10": {"each_atom's_nearest_in_the_slab_ang": ["Mo 2.38, Mo 2.38, Mo 2.38, Te 2.69, Te 2.69, Te 2.69"], "heights_over_the_clean_slab's_highest_atom_but_H_ang": [-1.79], "largest_move_of_a_slab_atom_but_H_ang": 0.34, "bader_charge_e": 0.18, "atoms'_Hirshfeld_moments_muB": [2.0], "moment_of_the_cell_muB": 2.0, "highest_filled_and_lowest_empty_level_on_the_mesh_from_the_vacuum_eV": [-4.36, -3.99]}}, "free_atom's_unpaired_electrons": {"r²SCAN+rVV10": 4.0, "PBEsol": 4.0, "rev-vdW-DF2": 4.0, "HSE06+D3(BJ)": 4.0, "r²SCAN+rVV10 in VASP": 4.0}, "bulk_metal_cohesive_energy_eV": {"r²SCAN+rVV10": 4.88, "PBEsol": 5.66, "rev-vdW-DF2": 5.03}, "clean_slab_in_r²SCAN+rVV10": {"band_edges_from_the_vacuum_on_a_3x3_mesh_through_Gamma_eV": [-5.07, -3.9]}, "other_runs": "Those of the lone adatom, the clean slab and the other references are in this pair's record of two atoms, and each smaller cluster's in its own.", "notes_on_the_results": {"doubts": ["The lone adatom lies 1.8 Å below the slab's highest atom but H, and so in the surface or a hollow of it.", "An atom of the heaped cluster of 2 lies 1.3 Å below the slab's highest atom but H, and so in the surface or a hollow of it.", "An atom of the heaped cluster lies 2.5 Å below the slab's highest atom but H, and so in the surface or a hollow of it.", "In r²SCAN+rVV10 the lone adatom has sunk into the surface, while 1 of the 3 atoms of the cluster that the energies use lies over 1.5 Å higher. So its bindings against lone adatoms include the cost of bringing those up, and don't say how atoms bind when they meet on top of the surface.", "With 2 and 3 Fe a reacted structure lies lower in r²SCAN+rVV10, so the intact ones that the energies use are only metastable.", "The program questioned the state or energy of the flat cluster of 2 in HSE06+D3(BJ) (unconfirmed_state)."]}, "run_times": ["relaxations with a learned potential, and not DFT, 4 runs (51 atoms): 1 to 11 s each on one shared H100.", "search for a cluster's structures on the learned potential PET-MAD-S v1.6.0 (51 atoms): 152 s on 8 vCPUs (Intel Xeon).", "search for a cluster's structures on the learned potential PET-OMat-S v1.0.0 (51 atoms): 206 s on 8 vCPUs (AMD EPYC).", "r²SCAN+rVV10 points of a first look at a cluster, in our DFT code, 5 runs (51 atoms): 13 to 16 s each on one H100.", "r²SCAN+rVV10 points of a first look at a cluster (first steps chosen on PET-MAD-S v1.6.0, corrected to them), in our DFT code, 9 runs (51 atoms): 19 to 28 s each on one H100.", "r²SCAN+rVV10 points of a first look at a cluster (first steps chosen on PET-OMat-S v1.0.0, corrected to them), in our DFT code, 6 runs (51 atoms): 17 to 24 s each on one H100.", "r²SCAN+rVV10 points that relax a cluster (first steps chosen on PET-OMat-S v1.0.0, corrected to them), in our DFT code, 5 runs (51 atoms): 19 to 26 s each on one H100.", "r²SCAN+rVV10 points that relax a cluster (first steps chosen on PET-MAD-S v1.6.0, corrected to them), in our DFT code, 3 runs (51 atoms): 46 to 55 s each on one H100.", "r²SCAN+rVV10 points that relax a cluster, with the search for lower states (first steps chosen on PET-OMat-S v1.0.0, corrected to them), in our DFT code, 3 runs (51 atoms): 43 to 73 s each on one H100.", "search for a cluster's structures at the lone adatom's depth, on the learned potential PET-MAD-S v1.6.0, 2 runs (51 atoms): 61 to 64 s each on 16 vCPUs (AMD EPYC).", "search for a cluster's structures at the lone adatom's depth, on the learned potential PET-OMat-S v1.0.0, 2 runs (51 atoms): 46 to 47 s each on 16 vCPUs (AMD EPYC).", "PBEsol points that relax a cluster, with the search for lower states (first steps chosen on PET-OMat-S v1.0.0, corrected to them), in our DFT code, 2 runs (51 atoms): 30 to 35 s each on one H100.", "rev-vdW-DF2 points that relax a cluster, with the search for lower states (first steps chosen on PET-OMat-S v1.0.0, corrected to them), in our DFT code, 2 runs (51 atoms): 34 to 41 s each on one H100.", "r²SCAN+rVV10 single points of a cluster lifted off its slab, with the search for lower states, in our DFT code, 2 runs (3 atoms): 21 to 24 s each on one H100."]}